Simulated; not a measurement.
{"series": "Adsorption of NH2 on bare silicides and aluminides, beyond DFT", "what_changes": "the compound", "about": "These values are gathered from the members' own records, and the series may have further members that aren't given here. A pair of members is compared in the methods that have both. The methods disagree on it if two put it in opposite orders, each by more than any stated margin, and it's otherwise too close to tell if one is within that margin. Signs are counted likewise. A percentage is null where the mean size is within the margin. Agreement between methods doesn't show that they're right.", "quantities": [{"quantity": "adsorption energy, in eV", "methods_and_checks": ["Plane-wave PAW DFT, with one adsorbate in a periodic slab's cell. A learned potential proposed the poses, r²SCAN+rVV10 relaxed the best, and the other functionals took its lowest structure, which they relaxed again on metals and left as it was elsewhere, so another form may be lower in them. Each value is for the lowest structure found in which the adsorbate stays whole, counted from the clean slab and the free adsorbate, and is negative for binding. A member that reacted in every start, or in effect in its lowest structure, is missing. Reactions weren't searched for and no barrier was calculated, so a member with no remark on a lower product may be only metastable too. Members can also differ in their cell, as each one's coverage shows, and unlike surfaces in their slab's thickness and in how fully they're ended. The methods beyond DFT are single points on r²SCAN+rVV10's structures. The RPA takes the whole slab and PBEsol's orbitals, and rSE adds renormalised single excitations. A CCSD(T)-corrected value is RPA+rSE's on the slab, or failing that r²SCAN+rVV10's, plus CCSD(T)'s difference from it on a capped cluster."], "members": [{"member": "bare C54-TiSi₂(001)", "note": "0.6 per nm²; N bonded to the surface's Ti at 2.25 Å; counted from a metastable form of the clean slab; in r²SCAN+rVV10 its class is unchecked against measurements; in RPA its class is unchecked against measurements", "RPA": -3.5, "r²SCAN+rVV10": -3.66, "rev-vdW-DF2": -3.73, "optB88-vdW": -3.7, "RPBE": -3.16}, {"member": "bare NiSi(010), in the setting Pnma, whose b is the shortest axis", "note": "0.9 per nm²; N bonded to the surface's Si at 1.71 Å; counted from a metastable form of the clean slab; in r²SCAN+rVV10 its class is unchecked against measurements; its own record has a doubt; in RPA its class is unchecked against measurements", "RPA": -3.38, "r²SCAN+rVV10": -3.59, "rev-vdW-DF2": -3.56, "vdW-DF2": -3.07, "RPBE": -3.12}], "agreement": {"margin": 0.05, "all methods": {"on_each_member's_sign": {"agree": 2, "disagree": 0}, "on_each_pair's_order": {"agree": 0, "disagree": 0, "too_close_to_tell": 1}}, "r²SCAN+rVV10 against RPA": {"on_each_member's_sign": {"agree": 2, "disagree": 0}, "on_each_pair's_order": {"agree": 1, "disagree": 0}, "mean_difference": -0.185, "mean_absolute_difference_as_percent_of_the_mean_size": 5.4, "mean_absolute_difference_in_changes_between_members_as_percent_of_their_mean_size": 41.7}, "rev-vdW-DF2 against RPA": {"on_each_member's_sign": {"agree": 2, "disagree": 0}, "on_each_pair's_order": {"agree": 1, "disagree": 0}, "mean_difference": -0.205, "mean_absolute_difference_as_percent_of_the_mean_size": 6.0, "mean_absolute_difference_in_changes_between_members_as_percent_of_their_mean_size": 41.7}, "RPBE against RPA": {"on_each_member's_sign": {"agree": 2, "disagree": 0}, "on_each_pair's_order": {"agree": 0, "disagree": 0, "too_close_to_tell": 1}, "mean_difference": 0.3, "mean_absolute_difference_as_percent_of_the_mean_size": 8.7, "mean_absolute_difference_in_changes_between_members_as_percent_of_their_mean_size": 66.7}}}]}